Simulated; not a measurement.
{"material": "Cmcm NaAlF₄(010) on Cmc2₁ Ge₂ON₂(110)", "family": "junctions of semiconductors and insulators", "design": {"substrate": "Ge2ON2", "film": "NaAlF4", "fit": 1}, "method": "One abrupt interface between two stoichiometric slabs in vacuum, at 0 K, with the film strained to the substrate. Indices are on the axes of each space group's standard setting. Each crystal was relaxed beforehand in r²SCAN+rVV10 in VASP. The learned potential PET-MAD ranked its faces and endings, and with D3 chose the arrangement, and but for magnetic metals and some other magnets set the film's thinning and inner displacements and each slab's far face, which DFT holds as they are. r²SCAN+rVV10 in our DFT code (PAW, 480 eV, dipole correction) relaxed up to 6 Å on each side of the interface, and the same atoms of each slab alone, for up to three pairs of endings. The values are those of the pair with the highest work of separation less the cost of its two cuts, which is the potential's less what the bare slabs gain in DFT. Band edges are those of the unstrained bulk crystals in HSE06, plus any spin–orbit shift from r²SCAN in VASP, lined up by the atoms' potentials in each slab's middle, and followed to the interface along any field there.", "check_against_measurements": {"summary": "The valence offsets were compared with published measurements on 103 pairs, whatever face was measured, and the conduction offsets on 40, many of them derived from measured gaps. They were 0.91 and 0.93 eV off (root mean square). Half of the valence offsets were within 0.38 eV, but 19 missed by over 1 eV, and the worst by 3.9 eV. Sorted afterwards, those with a face that is said to be made neutral by a partly filled plane, or with a warning of a field, did no better than predicting no change, and those with a gap of over 6 eV were about 1.2 eV off. The work and the dipole are unchecked. About a fifth of the library was added after this comparison: most of its magnets, ordered alloys and semimetals, every crystal of over 24 atoms, and those with Pr, Nd or a noble gas.", "properties": {"valence offset": {"bar": "missed, with a mean error in a change of 0.92 eV, against a bar of 0.35 and 1.76 for predicting no change", "least_change_taken_as_resolved": "0.95 eV"}, "conduction offset": {"bar": "missed, with a mean error in a change of 0.70 eV, against a bar of 0.35 and 1.42 for predicting no change", "least_change_taken_as_resolved": "0.95 eV"}}}, "known_limit": "Our DFT code often warns that a k-mesh, which is shifted off Γ, lacks the crystal's symmetry. For 107 bulk crystals with that warning, the HSE06 gaps were within 0.1 eV of VASP's. Its effect on the slabs is untested.", "warnings": ["Nothing tests how far the two crystals would react in time, or whether this interface could be grown. Other faces, endings or oxygen contents can give very different values."], "substrate": {"formula": "Ge2ON2", "space_group": "Cmc2_1", "lattice_lengths_A": [9.301, 5.747, 5.109], "face": "(110)", "cells_in_the_ending": 1, "outer_planes_before_relaxing": "GeN, O at 0.4 Å, GeN at 1.4 Å, GeN at 1.9 Å", "on_the_relaxed_bare_face": "each element's outermost atom lies at a depth of 0.0 Å for N, 0.4 Å for Ge and 0.4 Å for O", "hse06_gap_eV": 4.46, "r2scan_rvv10_gap_without_spin_orbit_coupling_eV": 3.38, "spin_orbit_coupling_included": true, "bare_ionisation_energy_eV": 7.93, "bare_electron_affinity_eV": 3.47}, "film": {"formula": "NaAlF4", "space_group": "Cmcm", "lattice_lengths_A": [3.606, 14.765, 5.215], "face": "(010)", "cells_in_the_ending": 1, "outer_planes_before_relaxing": "Na, F₂ at 0.4 Å, AlF at 1.6 Å, F₂ at 2.9 Å", "on_the_relaxed_bare_face": "each element's outermost atom lies at a depth of 0.0 Å for Na, 0.0 Å for F and 1.2 Å for Al", "note": "The lattice lengths are the unstrained crystal's, and the bare levels the strained film's.", "hse06_gap_eV": 9.29, "r2scan_rvv10_gap_without_spin_orbit_coupling_eV": 7.71, "spin_orbit_coupling_included": false, "bare_ionisation_energy_eV": 9.62, "bare_electron_affinity_eV": 0.32}, "fit": "3 cells of NaAlF₄(010) on 2 of Ge₂ON₂(110), with [001] along [001], in 55.9 Å² and 188 atoms; the film is strained by +1.1% and −2.0% in the plane and +0.4% along its normal", "values": {"valence_offset_eV": -3.12, "conduction_offset_eV": 1.72, "work_of_separation_J_per_m2": 0.74, "shortest_distance_across_A": 1.96, "interface_dipole_eV": -1.43, "alignment": "straddling (type I), with the lower conduction edge in Ge₂ON₂ and the higher valence edge in Ge₂ON₂"}, "standard_errors": {}, "definitions": {"valence_offset_eV": "The film's valence edge less the substrate's.", "conduction_offset_eV": "The film's conduction edge less the substrate's.", "work_of_separation_J_per_m2": "The energy to part the interface into two relaxed slabs, with the film still strained.", "shortest_distance_across_A": "The shortest distance between an atom of the substrate and one of the film.", "interface_dipole_eV": "How far joining raises the film's levels against the substrate's, from where a common vacuum level puts them."}, "search": ["the learned potential PET-MAD, with D3's dispersion, relaxed 32 placings, and has a work of separation of 0.70 J/m² for this one", "Ge₂ON₂ ends, before relaxing and in one cell of its face, in GeN, O at 0.4 Å, GeN at 1.4 Å, GeN at 1.9 Å", "NaAlF₄ ends, before relaxing and in one cell of its face, in Na, F₂ at 0.4 Å, AlF at 1.6 Å, F₂ at 2.9 Å"], "other_endings": [], "bonding": "shortest distance across 1.96 Å (F–Ge, the film's atom first); contacts within 1.17 times their covalent radii and 0.7 Å of both atoms' shortest: F–Ge 3.6 per nm² at 1.96–1.97 Å, Na–N 3.6 per nm² at 2.34–2.37 Å, Na–O 3.6 per nm² at 2.54–2.55 Å", "structure": {"cell_A": [[5.109, 0.0, 0.0], [0.0, 10.934, 0.0], [0.0, 0.0, 53.76]], "symbols": "N Ge O N Ge Ge N O Ge N N Ge O N Ge Ge N O Ge N N Ge O N Ge Ge N O Ge N N Ge O N Ge Ge N O Ge N N Ge O N Ge Ge N O Ge N N Ge O N Ge Ge N O Ge N N Ge O N Ge Ge N O Ge N N Ge O N Ge Ge N O Ge N Na F F Al F F F F Al F F Na Na F F Al F F F F Al F F Na Na F F Al F F F F Al F F Na Na F F Al F F F F Al F F Na Na F F Al F F F F Al F F Na Na F F Al F F F F Al F F Na Na F F Al F F F F Al F F Na Na F F Al F F F F Al F F Na Na F F Al F F F F Al F F Na", "substrate_atoms": 80, "positions_from_the_learned_potential_A": [[0.73, 2.43, 6.96], [2.36, 2.77, 7.39], [3.08, 4.34, 7.4], [3.35, 1.56, 8.24], [0.05, 1.74, 8.47], [2.57, 5.45, 8.72], [0.78, 0.11, 8.97], [0.38, 2.78, 9.89], [0.02, 4.46, 10.22], [3.33, 4.81, 10.24], [0.78, 4.81, 11.85], [2.57, 5.13, 11.88], [3.02, 1.32, 12.28], [3.33, 4.02, 13.12], [0.02, 4.19, 13.4], [2.57, 2.42, 13.58], [0.78, 2.59, 13.86], [0.46, 5.3, 14.7], [0.02, 1.48, 15.1], [3.33, 1.81, 15.13], [0.78, 1.79, 16.74], [2.57, 2.11, 16.77], [3.02, 3.77, 17.17], [3.33, 1.0, 18.01], [0.02, 1.17, 18.29], [2.57, 4.87, 18.47], [0.78, 5.04, 18.75], [0.46, 2.27, 19.59], [0.02, 3.93, 19.99], [3.33, 4.22, 20.01], [0.79, 4.21, 21.66], [2.58, 4.58, 21.64], [2.87, 0.9, 21.95], [3.35, 3.54, 22.96], [0.05, 3.67, 23.25], [2.63, 1.89, 23.41], [0.84, 2.11, 23.82], [0.52, 4.85, 24.52], [5.02, 0.85, 24.74], [3.31, 1.14, 24.87], [0.73, 7.9, 6.96], [2.36, 8.23, 7.39], [3.08, 9.81, 7.4], [3.35, 7.02, 8.24], [0.05, 7.2, 8.47], [2.57, 10.91, 8.72], [0.78, 5.57, 8.97], [0.38, 8.25, 9.89], [0.02, 9.93, 10.22], [3.33, 10.27, 10.24], [0.78, 10.28, 11.85], [2.57, 10.6, 11.88], [3.02, 6.79, 12.28], [3.33, 9.49, 13.12], [0.02, 9.66, 13.4], [2.57, 7.89, 13.58], [0.78, 8.06, 13.86], [0.46, 10.76, 14.7], [0.02, 6.95, 15.1], [3.33, 7.27, 15.13], [0.78, 7.26, 16.74], [2.57, 7.58, 16.77], [3.02, 9.23, 17.17], [3.33, 6.47, 18.01], [0.02, 6.64, 18.29], [2.57, 10.34, 18.47], [0.78, 10.5, 18.75], [0.46, 7.74, 19.59], [0.02, 9.4, 19.99], [3.34, 9.74, 20.01], [0.77, 9.79, 21.6], [2.56, 10.14, 21.62], [2.89, 6.3, 21.83], [3.31, 9.01, 22.87], [0.0, 9.13, 23.09], [2.57, 7.34, 23.23], [0.77, 7.55, 23.54], [0.54, 10.15, 24.45], [4.94, 6.47, 24.63], [3.23, 6.72, 24.76], [4.74, 1.86, 46.8], [0.92, 0.04, 46.78], [3.44, 0.04, 46.79], [2.18, 3.68, 45.57], [2.18, 1.86, 45.49], [3.46, 0.04, 44.26], [0.91, 0.04, 44.25], [4.74, 1.86, 43.03], [4.74, 0.04, 42.98], [0.86, 0.04, 41.71], [3.5, 0.04, 41.72], [2.18, 1.86, 41.35], [4.74, 0.04, 39.74], [0.95, 1.86, 39.38], [3.42, 1.86, 39.39], [2.18, 1.86, 38.12], [2.18, 0.04, 38.07], [3.46, 1.86, 36.85], [0.91, 1.86, 36.84], [4.74, 0.04, 35.62], [4.74, 1.86, 35.56], [0.86, 1.86, 34.3], [3.5, 1.86, 34.3], [2.18, 0.04, 33.94], [4.74, 1.86, 32.33], [0.95, 0.04, 31.97], [3.42, 0.04, 31.97], [2.17, 3.69, 30.71], [2.26, 1.84, 30.62], [3.67, 10.73, 29.61], [1.08, 0.13, 29.21], [4.46, 1.81, 28.31], [4.71, 10.93, 28.15], [1.01, 3.52, 27.13], [3.64, 3.74, 26.82], [2.43, 1.85, 26.9], [4.74, 5.5, 46.8], [0.92, 3.68, 46.78], [3.44, 3.68, 46.79], [2.18, 7.33, 45.57], [2.18, 5.5, 45.49], [3.46, 3.68, 44.26], [0.91, 3.68, 44.25], [4.74, 5.51, 43.03], [4.74, 3.68, 42.98], [0.86, 3.68, 41.71], [3.5, 3.68, 41.72], [2.18, 5.51, 41.35], [4.74, 3.68, 39.74], [0.95, 5.51, 39.38], [3.42, 5.51, 39.39], [2.18, 5.51, 38.12], [2.18, 3.68, 38.07], [3.46, 5.5, 36.85], [0.91, 5.51, 36.84], [4.74, 3.68, 35.62], [4.74, 5.51, 35.56], [0.86, 5.5, 34.3], [3.5, 5.51, 34.3], [2.18, 3.68, 33.94], [4.74, 5.51, 32.33], [0.95, 3.68, 31.97], [3.42, 3.68, 31.97], [2.21, 7.34, 30.69], [2.18, 5.52, 30.64], [3.34, 3.75, 29.36], [0.77, 3.62, 29.57], [4.76, 5.52, 28.24], [4.73, 3.67, 28.16], [0.53, 7.0, 26.42], [3.24, 7.47, 27.29], [2.22, 5.31, 26.36], [4.74, 9.15, 46.8], [0.92, 7.33, 46.78], [3.44, 7.33, 46.79], [2.18, 0.04, 45.57], [2.18, 9.15, 45.49], [3.46, 7.33, 44.26], [0.91, 7.33, 44.25], [4.74, 9.15, 43.03], [4.74, 7.33, 42.98], [0.86, 7.33, 41.71], [3.5, 7.33, 41.72], [2.18, 9.15, 41.35], [4.74, 7.33, 39.74], [0.95, 9.15, 39.38], [3.42, 9.15, 39.39], [2.18, 9.15, 38.12], [2.18, 7.33, 38.07], [3.46, 9.15, 36.85], [0.91, 9.15, 36.84], [4.74, 7.33, 35.62], [4.74, 9.15, 35.56], [0.86, 9.15, 34.3], [3.5, 9.15, 34.3], [2.18, 7.33, 33.94], [4.74, 9.15, 32.33], [0.95, 7.33, 31.97], [3.42, 7.33, 31.97], [2.21, 0.02, 30.7], [2.05, 9.15, 30.65], [3.72, 7.48, 29.64], [1.12, 7.29, 29.2], [0.04, 9.14, 27.93], [4.73, 7.33, 28.15], [0.55, 0.53, 26.6], [3.28, 10.66, 27.2], [2.24, 9.06, 26.02]], "relaxed_positions_A": [[0.73, 2.43, 6.96], [2.36, 2.77, 7.39], [3.08, 4.34, 7.4], [3.35, 1.56, 8.24], [0.05, 1.74, 8.47], [2.57, 5.45, 8.72], [0.78, 0.11, 8.97], [0.38, 2.78, 9.89], [0.02, 4.46, 10.22], [3.33, 4.81, 10.24], [0.78, 4.81, 11.85], [2.57, 5.13, 11.88], [3.02, 1.32, 12.28], [3.33, 4.02, 13.12], [0.02, 4.19, 13.4], [2.57, 2.42, 13.58], [0.78, 2.59, 13.86], [0.46, 5.3, 14.7], [0.02, 1.48, 15.1], [3.33, 1.81, 15.13], [0.78, 1.79, 16.74], [2.57, 2.11, 16.77], [3.02, 3.77, 17.17], [3.33, 1.0, 18.01], [0.02, 1.17, 18.29], [2.57, 4.87, 18.47], [0.78, 5.04, 18.75], [0.46, 2.27, 19.59], [0.02, 3.93, 19.99], [3.33, 4.22, 20.01], [0.79, 4.2, 21.66], [2.58, 4.57, 21.65], [2.86, 0.9, 21.95], [3.35, 3.53, 22.97], [0.05, 3.66, 23.25], [2.62, 1.88, 23.43], [0.84, 2.11, 23.84], [0.54, 4.86, 24.51], [5.02, 0.84, 24.75], [3.31, 1.1, 24.87], [0.73, 7.9, 6.96], [2.36, 8.23, 7.39], [3.08, 9.81, 7.4], [3.35, 7.02, 8.24], [0.05, 7.2, 8.47], [2.57, 10.91, 8.72], [0.78, 5.57, 8.97], [0.38, 8.25, 9.89], [0.02, 9.93, 10.22], [3.33, 10.27, 10.24], [0.78, 10.28, 11.85], [2.57, 10.6, 11.88], [3.02, 6.79, 12.28], [3.33, 9.49, 13.12], [0.02, 9.66, 13.4], [2.57, 7.89, 13.58], [0.78, 8.06, 13.86], [0.46, 10.76, 14.7], [0.02, 6.95, 15.1], [3.33, 7.27, 15.13], [0.78, 7.26, 16.74], [2.57, 7.58, 16.77], [3.02, 9.23, 17.17], [3.33, 6.47, 18.01], [0.02, 6.64, 18.29], [2.57, 10.34, 18.47], [0.78, 10.5, 18.75], [0.46, 7.74, 19.59], [0.02, 9.4, 19.99], [3.33, 9.74, 20.02], [0.77, 9.77, 21.6], [2.56, 10.13, 21.63], [2.89, 6.3, 21.84], [3.3, 9.01, 22.88], [0.0, 9.12, 23.1], [2.57, 7.32, 23.24], [0.78, 7.55, 23.56], [0.55, 10.16, 24.44], [4.95, 6.46, 24.65], [3.23, 6.7, 24.76], [4.73, 1.86, 46.79], [0.92, 0.04, 46.77], [3.43, 0.04, 46.78], [2.18, 3.68, 45.56], [2.18, 1.86, 45.48], [3.46, 0.04, 44.26], [0.9, 0.04, 44.25], [4.73, 1.86, 43.02], [4.73, 0.04, 42.97], [0.86, 0.04, 41.71], [3.49, 0.04, 41.71], [2.18, 1.86, 41.35], [4.73, 0.04, 39.74], [0.94, 1.86, 39.38], [3.41, 1.86, 39.38], [2.18, 1.86, 38.12], [2.18, 0.04, 38.06], [3.46, 1.86, 36.84], [0.9, 1.86, 36.83], [4.73, 0.04, 35.61], [4.73, 1.86, 35.56], [0.86, 1.86, 34.29], [3.49, 1.86, 34.3], [2.18, 0.04, 33.94], [4.73, 1.86, 32.32], [0.94, 0.04, 31.96], [3.41, 0.04, 31.97], [2.17, 3.69, 30.7], [2.25, 1.84, 30.61], [3.67, 10.72, 29.61], [1.08, 0.13, 29.21], [4.46, 1.81, 28.3], [4.7, 10.92, 28.16], [1.01, 3.52, 27.13], [3.64, 3.72, 26.82], [2.43, 1.86, 26.9], [4.73, 5.5, 46.79], [0.92, 3.68, 46.77], [3.43, 3.68, 46.78], [2.18, 7.33, 45.56], [2.18, 5.5, 45.48], [3.46, 3.68, 44.26], [0.9, 3.68, 44.25], [4.73, 5.51, 43.02], [4.73, 3.68, 42.97], [0.86, 3.68, 41.71], [3.49, 3.68, 41.71], [2.18, 5.51, 41.35], [4.73, 3.68, 39.74], [0.94, 5.51, 39.38], [3.41, 5.51, 39.38], [2.18, 5.51, 38.12], [2.18, 3.68, 38.06], [3.46, 5.5, 36.84], [0.9, 5.51, 36.83], [4.73, 3.68, 35.61], [4.73, 5.51, 35.56], [0.86, 5.5, 34.29], [3.49, 5.51, 34.3], [2.18, 3.68, 33.94], [4.73, 5.51, 32.32], [0.94, 3.68, 31.96], [3.41, 3.68, 31.97], [2.2, 7.34, 30.69], [2.18, 5.52, 30.63], [3.34, 3.74, 29.35], [0.76, 3.62, 29.56], [4.74, 5.53, 28.24], [4.73, 3.67, 28.16], [0.52, 6.97, 26.41], [3.25, 7.49, 27.27], [2.22, 5.3, 26.37], [4.73, 9.15, 46.79], [0.92, 7.33, 46.77], [3.43, 7.33, 46.78], [2.18, 0.04, 45.56], [2.18, 9.15, 45.48], [3.46, 7.33, 44.26], [0.9, 7.33, 44.25], [4.73, 9.15, 43.02], [4.73, 7.33, 42.97], [0.86, 7.33, 41.71], [3.49, 7.33, 41.71], [2.18, 9.15, 41.35], [4.73, 7.33, 39.74], [0.94, 9.15, 39.38], [3.41, 9.15, 39.38], [2.18, 9.15, 38.12], [2.18, 7.33, 38.06], [3.46, 9.15, 36.84], [0.9, 9.15, 36.83], [4.73, 7.33, 35.61], [4.73, 9.15, 35.56], [0.86, 9.15, 34.29], [3.49, 9.15, 34.3], [2.18, 7.33, 33.94], [4.73, 9.15, 32.32], [0.94, 7.33, 31.96], [3.41, 7.33, 31.97], [2.2, 0.02, 30.69], [2.04, 9.15, 30.64], [3.71, 7.49, 29.63], [1.11, 7.29, 29.2], [0.04, 9.14, 27.94], [4.72, 7.34, 28.15], [0.55, 0.54, 26.59], [3.29, 10.67, 27.2], [2.3, 9.09, 25.96]], "largest_force_eV_per_A": 0.051}, "run_times": ["structure search with the learned potential PET-MAD and D3 (188 atoms): 751 s on 16 vCPUs (AMD EPYC).", "r²SCAN+rVV10 potentials and edges of a bulk crystal in our DFT code, 2 runs (10 to 12 atoms): 5 to 8 s each on 16 vCPUs (AMD EPYC, Intel Xeon).", "HSE06 band edges of a bulk crystal in our DFT code, 2 runs (10 to 12 atoms): 6 to 33 s each on 16 vCPUs (AMD EPYC).", "r²SCAN+rVV10 relaxation of a slab in our DFT code, 3 runs (80 to 188 atoms): 35 to 326 s each on 16 vCPUs (AMD EPYC, Intel Xeon).", "r²SCAN+rVV10 single point of a slab in our DFT code, 3 runs (80 to 188 atoms): 36 to 401 s each on 16 vCPUs (Intel Xeon)."]}